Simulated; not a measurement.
{"series": "Defects on a site of O in wurtzite ZnO, at the charge +1", "what_changes": "the guest", "about": "These values are gathered from the members' own records, and the series may have further members that aren't given here. A pair of members is compared in the methods that have both. The methods disagree on it if two put it in opposite orders, each by more than any stated margin, and it's otherwise too close to tell if one is within that margin. Signs are counted likewise. A percentage is null where the mean size is within the margin. Agreement between methods doesn't show that they're right.", "quantities": [{"quantity": "the relaxation volume with the Fermi level tied to the conduction band's edge, in Å³", "methods_and_checks": ["Plane-wave PAW DFT, from supercells' stresses, with each method on its own lattice. Against measurements, and as a share of their mean size, HSE06 missed the volumes of 12 dopants in Si, Ge, GaAs and diamond by 20% on average, the pressure shifts of 16 levels in Si, Ge, GaAs and InP by 19%, and the traceless dipoles of 6 defects in Si and diamond by 26%, with every clear sign right. Most of those levels' shifts are largely the band's own. No other host was checked, and so no oxide or nitride."], "members": [{"member": "As on a site of O", "HSE06": 20.5, "DD-r²SCAN": 20.0, "r²SCAN": 18.9}, {"member": "Br on a site of O", "HSE06": 20.4, "DD-r²SCAN": 19.8, "r²SCAN": 19.5}, {"member": "F on a site of O", "HSE06": 8.6, "DD-r²SCAN": 8.0, "r²SCAN": 7.7}, {"member": "Se on a site of O", "HSE06": 20.0, "DD-r²SCAN": 19.5, "HSEsol": 18.9}, {"member": "Te on a site of O", "HSE06": 25.1, "DD-r²SCAN": 24.5, "r²SCAN": 23.9}], "agreement": {"margin": 0.7, "all methods": {"on_each_member's_sign": {"agree": 5, "disagree": 0}, "on_each_pair's_order": {"agree": 7, "disagree": 0, "too_close_to_tell": 3}}, "DD-r²SCAN against HSE06": {"on_each_member's_sign": {"agree": 5, "disagree": 0}, "on_each_pair's_order": {"agree": 7, "disagree": 0, "too_close_to_tell": 3}, "mean_difference": -0.56, "mean_absolute_difference_as_percent_of_the_mean_size": 3.0, "mean_absolute_difference_in_changes_between_members_as_percent_of_their_mean_size": 0.9}, "r²SCAN against HSE06": {"on_each_member's_sign": {"agree": 4, "disagree": 0}, "on_each_pair's_order": {"agree": 5, "disagree": 0, "too_close_to_tell": 1}, "mean_difference": -1.15, "mean_absolute_difference_as_percent_of_the_mean_size": 6.2, "mean_absolute_difference_in_changes_between_members_as_percent_of_their_mean_size": 4.8}}}]}